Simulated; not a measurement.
{"property": "local vibrational modes of a defect", "host": "zircon, ZrSiO₄", "formula": "ZrSiO4", "defect": "P on a site of Si paired with a vacancy of Si", "symbol": "P_Si–v_Si", "charge": "0", "space_group_of_the_host": "I4_1/amd", "series": ["Local modes of P on a site of Si paired with another defect, in zircon, ZrSiO₄", "Local modes of P_Si–v_Si in zircon, ZrSiO₄, by charge", "Local modes of P_Si–v_Si(0) across hosts"], "method": "Every value is calculated by DFT, and not measured, in the plane-wave PAW program VASP 6.6.1, and is in the meta-GGA r²SCAN unless it's under another method's name. The cell has 96 sites, on the lattice of r²SCAN in our DFT code, with one mean-value k-point, a cutoff of 500 eV and the PAW files O_GW_new, P_GW, Si and Zr_sv_GW. Each run began with a rough one in PBEsol. The form and spin that it starts from were the lowest at this charge in HSE06, in a search of many sites, shapes and spins in our DFT code, on an earlier build, in which this charge is stable for some Fermi levels. That leaves out states whose carrier spreads into the host's bands. Such a search misses a lower form in about 4% of cases. r²SCAN relaxed that start, and moved each light atom (P#2 and O#1) by ±0.02 Å along three axes. The other force constants began as the perfect supercell's in r²SCAN, with guessed springs for new bonds. Those that a local mode needs were then calculated, by further moves along it, until at least 95% of it lay along calculated moves. That analysis is by our own code. To compare methods, the screened hybrid HSE06 and the GGAs PBEsol and RPBE were each set to relax the defect in that cell, and to move it there along the highest of those modes, up to three (only the highest of a degenerate set), allowing for a small change in their shape. All keep that one lattice. Each method's own would change its values. There is no dispersion term, spin–orbit coupling, temperature or zero-point expansion of the lattice.", "lab_check": "For modes of heavier atoms, r²SCAN passed a check against 45 measured lines in semiconductors, with none in an oxide. It found no mode for one. Its harmonic values of the rest were 2.0% off on average and 9% at worst, and its changes between defects in one host were 8% off, with the right sign in 269 of the 270 that were over 3%. HSE06 was about 2% off, and PBEsol and RPBE 3 to 4% too low. Over both H and heavier atoms, 45 isotope shifts were 4.6% off. Most of the measured lines were read in abstracts, reviews and tables, and no mode in a gap of the host's bands was among them.", "known_error": "In 95 defects in oxides, nitrides and other crystals with wide gaps, a cell of about twice this size changed local modes by 0.5% on average and 2.6% at most, but for one that relaxed otherwise. A 2×2×2 k-mesh changed those of about 120 defects by 0.2% on average and 3% at most. Harder PAW files at 950 eV changed 115 defects' modes by 0.5% on average and 7% at most. Moving every atom changed three defects' by at most 0.2%. A mode near a band's edge can count as local in one cell and not in another, and one can be missed if it's weakly localised, above all in a gap, or if it lies mostly on a displaced neighbour. Under 1,000 cm⁻¹ HSE06's values, which come from its forces, are now and then rough. ", "definitions": "A local mode here lies outside the perfect crystal's phonon bands (over 1% above their top, or in a gap and 2.5% clear of them), and has at least 30% of its kinetic energy on the light atoms and their neighbours. The defect's other atoms may have modes of their own, which are given apart, and only where they were calculated and lie over 2% above the bands. The point group is that of the atoms within about 3 Å of the defect, to 0.05 Å. Modes that it makes degenerate are given as one, at their mean, since the cell's shape and its k-points can split them, and can lower the point group too. Wavenumbers are harmonic unless they're called anharmonic, and are for each element's commonest isotope. Whether a mode shows in infrared absorption or Raman scattering isn't calculated. A light atom's force constants and own wavenumbers are with every other atom held, along its three principal axes, and aren't lines of a spectrum. Its quartiles are those of the wavenumbers among which its kinetic energy along that axis is shared once all atoms move. Inside the host's bands these are rough, since they rest mostly on the perfect crystal's force constants, and are no sharp lines. A small v is a vacancy.", "structure_in_r²SCAN": {"shape": "One P lies on a 4-fold site of Si, with 4 O at 1.53 to 1.55 Å. A 4-fold site of Si is empty, 3.62 Å from the P. Of the host's other atoms, these have drawn together: O–O from 2.44 to 1.31 Å. Of the host's other atoms, these have drawn apart: O–Zr from 2.14 to 2.81 Å.", "point_group": "Cs", "atoms_Å": {"O#1": "0.000 0.000 0.000", "P#2": "-0.659 3.302 -0.450", "O#3": "-1.312 0.000 0.002", "O#4": "-1.852 3.302 0.510", "O#5": "0.534 3.301 0.511", "O#6": "-0.659 4.492 -1.439", "O#7": "-0.659 2.135 -1.470", "Zr#8": "-0.658 -0.031 -2.066", "Zr#9": "2.769 0.006 -0.435"}, "largest_force_left_eV/Å": 0.003}, "electrons_in_r²SCAN": {"net_spin_μB": 1, "moments_in_the_atoms'_spheres_μB": {"O#1": 0.43, "O#3": 0.44}, "least_gap_within_one_spin_at_the_k_point_eV": 1.33, "energies_of_other_net_spins_above_it_unrelaxed_eV": {"3 μB": 4.41}}, "top_of_the_host's_phonon_bands_in_r²SCAN": "1104 cm⁻¹, from the force constants of a perfect cell of 180 sites. Those lack the long-range field of the longest longitudinal optical waves, which may lie higher, or in a gap. Without that field a gap among the optical bands can also close, and a mode in it then isn't listed.", "local_modes": [{"r²SCAN_wavenumber_cm⁻¹": 1229, "degeneracy": 1, "lies": "11% above the host's phonon bands", "motion": "It mainly stretches O#3–O#1.", "shares_of_its_kinetic_energy": {"O#1": 0.5, "O#3": 0.5}, "moves_for_a_longest_of_1": {"O#1": "1.00 0.00 0.01", "O#3": "-1.00 0.00 0.02"}, "changes_of_bonds_with_those_moves": {"O#1–O#3": 2.0, "O#1–Zr#8": 0.33, "O#1–Zr#9": -0.99}, "direction_of_O#1's_move": "89° from the c axis", "isotopes_in_r²SCAN": [{"change": "¹⁸O in place of ¹⁶O at O#1", "wavenumber_cm⁻¹": 1194, "shift_cm⁻¹": -34.5}, {"change": "¹⁸O in place of ¹⁶O at O#3", "wavenumber_cm⁻¹": 1194, "shift_cm⁻¹": -34.5}], "by_method_cm⁻¹": {"r²SCAN": 1229, "HSE06": 1331, "PBEsol": 1219, "RPBE": 1183}, "methods'_range_as_%_of_their_mean": 11.9}, {"r²SCAN_wavenumber_cm⁻¹": 1120, "degeneracy": 1, "lies": "2% above the host's phonon bands, but so near them that the longest longitudinal optical waves, which the cell lacks, may reach it", "shares_of_its_kinetic_energy": {"P#2": 0.27, "O#4": 0.14, "O#5": 0.14, "O#6": 0.07, "O#7": 0.05}, "moves_for_a_longest_of_1": {"P#2": "0.01 0.05 -0.98", "O#4": "-0.82 -0.01 0.58", "O#5": "0.81 -0.01 0.57", "O#6": "0.00 -0.57 0.43", "O#7": "0.00 0.46 0.38"}, "changes_of_bonds_with_those_moves": {"P#2–O#4": 1.62, "P#2–O#5": 1.6, "P#2–O#6": -1.38, "P#2–O#7": -1.2}, "direction_of_P#2's_move": "3° from the c axis", "by_method_cm⁻¹": {"r²SCAN": 1120, "HSE06": 1129, "PBEsol": 1096, "RPBE": 1102}, "methods'_range_as_%_of_their_mean": 3.0}], "light_atoms_in_r²SCAN": [{"atom": "P#2", "neighbours_Å": {"O#4": 1.532, "O#5": 1.532, "O#6": 1.548, "O#7": 1.55}, "principal_axes": [{"axis": "0.00 -0.01 1.00", "force_constant_eV/Å²": 71.8, "own_wavenumber_cm⁻¹": 794, "quartiles_cm⁻¹": [370, 670, 1120]}, {"axis": "-1.00 0.00 0.00", "force_constant_eV/Å²": 60.2, "own_wavenumber_cm⁻¹": 727, "quartiles_cm⁻¹": [310, 550, 1050]}, {"axis": "0.00 1.00 0.01", "force_constant_eV/Å²": 52.9, "own_wavenumber_cm⁻¹": 682, "quartiles_cm⁻¹": [320, 540, 970]}]}, {"atom": "O#1", "neighbours_Å": {"O#3": 1.312, "Zr#8": 2.169, "Zr#9": 2.803}, "principal_axes": [{"axis": "-1.00 0.00 -0.05", "force_constant_eV/Å²": 45.5, "own_wavenumber_cm⁻¹": 880, "quartiles_cm⁻¹": [100, 540, 1230]}, {"axis": "-0.05 0.00 1.00", "force_constant_eV/Å²": 8.44, "own_wavenumber_cm⁻¹": 379, "quartiles_cm⁻¹": [260, 420, 420]}, {"axis": "0.00 -1.00 0.00", "force_constant_eV/Å²": 2.8, "own_wavenumber_cm⁻¹": 218, "quartiles_cm⁻¹": [160, 220, 240]}]}], "bonds_by_method_Å": {"mean from P#2 to O#4, O#5, O#6 and O#7": {"r²SCAN": 1.54, "HSE06": 1.54, "PBEsol": 1.551, "RPBE": 1.552}, "O#1–O#3": {"r²SCAN": 1.312, "HSE06": 1.292, "PBEsol": 1.312, "RPBE": 1.325}}, "host_crystal": {"primitive_cell_Å": ["3.3114 3.3114 2.9940", "-3.3114 -3.3114 2.9940", "3.3114 -3.3114 -2.9940"], "supercell_matrices": {"96 sites": [[2, 0, 0], [0, 2, 0], [0, 0, 2]]}}, "run_times": ["r²SCAN relaxation, force constants and local modes, in VASP, in the small cell (95 atoms): 13,015 s on 32 vCPUs (AMD EPYC).", "HSE06 relaxation and displacements, in VASP, in the small cell (95 atoms): 14,987 s on 32 vCPUs (AMD EPYC).", "PBEsol relaxation and displacements, in VASP, in the small cell (95 atoms): 2,518 s on 16 vCPUs (AMD EPYC).", "RPBE relaxation and displacements, in VASP, in the small cell (95 atoms): 2,031 s on 16 vCPUs (Intel Xeon).", "r²SCAN single point at another spin, in VASP, in the small cell (95 atoms): 532 s on 16 vCPUs (AMD EPYC)."]}